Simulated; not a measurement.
{"material": "Fm-3m Th(110) on Pnma Sr₃GeO(100)", "family": "metals on semiconductors and insulators", "design": {"substrate": "Sr3GeO", "film": "Th", "fit": 1}, "method": "One abrupt interface between two stoichiometric slabs in vacuum, at 0 K, with the film strained to the substrate. Indices are on the axes of each space group's standard setting. Each crystal was relaxed beforehand in r²SCAN+rVV10 in VASP. The learned potential PET-MAD ranked its faces and endings, and with D3 chose the arrangement, and but for magnetic metals and some other magnets set the film's thinning and inner displacements and each slab's far face, which DFT holds as they are. r²SCAN+rVV10 in our DFT code (PAW, 480 eV, dipole correction) relaxed up to 6 Å on each side of the interface, and the same atoms of each slab alone, for up to three pairs of endings. The values are those of the pair with the highest work of separation less the cost of its two cuts, which is the potential's less what the bare slabs gain in DFT. Band edges are those of the unstrained bulk crystals in HSE06, plus any spin–orbit shift from r²SCAN in VASP, lined up by the atoms' potentials in each slab's middle, and followed to the interface along any field there.", "check_against_measurements": {"summary": "The barriers were compared with published measurements on 249 pairs, whatever face was measured and with a pair's two barriers related by its measured gap, and were 0.45 eV off for electrons and 0.53 for holes (root mean square), with the largest misses on wide gaps. Their differences between two substrates under one metal beat predicting none, though for electrons only narrowly without the gaps of over 5 eV, but those between two metals on one substrate didn't: they were 0.44 eV off against 0.38, though 70% of those measured at 0.2 eV or more had the right sign. The works were compared with those of 62 pairs, mostly from liquid drops on ceramics or glass and then raised by 28% (the median by which the solid metals' calculated surface energies exceed their liquids' measured surface tensions), and were 0.76 J/m² too high on average, most of all on nitrides, SiC and diamond, and their differences were worse than predicting none (1.04 against 0.54 J/m²). The dipole is unchecked. Where two metals' barriers were calculated to differ by 0.65 eV or more, the measured difference was typically a third of that, so a ranking of metals is the calculation's, and may not hold in real contacts. The 25 electron barriers that were calculated at 0.6 eV or less, with 1.5 eV or more for holes, were 0.5 eV too low on average. About a fifth of the library was added after this comparison: most of its magnets, ordered alloys and semimetals, every crystal of over 24 atoms, and those with Pr, Nd or a noble gas. Eleven electron barriers with those metals, seven of them Cr's, were then 0.77 eV off, or 0.43 without Cr on BN, which was 2.2 eV too low. Three more were stopped unfinished.", "properties": {"electron barrier": {"bar": "missed, with an error in a change of substrate of 0.63 eV, against a bar of 0.40 and 1.31 for predicting no change", "least_change_taken_as_resolved": "0.65 eV"}, "hole barrier": {"bar": "missed, with an error in a change of substrate of 0.80 eV, against a bar of 0.40 and 1.71 for predicting no change", "least_change_taken_as_resolved": "0.8 eV"}}, "failed": {"a barrier's change between two metals on one substrate": "an error of 0.44 eV, against a bar of 0.40 and 0.38 for predicting no change", "work of separation": "an error in a change of 1.04 J/m², against a bar of 0.45 and 0.54 for predicting no change"}}, "known_limit": "Against measurements of liquid metals on crystals with a gap, this method's works of separation did worse than predicting no change. They are those of ideal, clean faces, and can be many times the measured ones, above all on diamond, SiC and nitrides.", "warnings": ["Nothing tests how far the two crystals would react in time, or whether this interface could be grown. Other faces, endings or oxygen contents can give very different values."], "caution": "Some of these results are doubtful; see the notes after them.", "substrate": {"formula": "Sr3GeO", "space_group": "Pnma", "lattice_lengths_A": [7.117, 10.069, 7.128], "face": "(100)", "cells_in_the_ending": 1, "outer_planes_before_relaxing": "Sr₂, Sr₂Ge₂O₂ at 1.6 Å", "on_the_relaxed_bare_face": "each element's outermost atom lies at a depth of 0.0 Å for Sr, 1.3 Å for O and 1.5 Å for Ge", "hse06_gap_eV": 0.66, "r2scan_rvv10_gap_without_spin_orbit_coupling_eV": 0.51, "spin_orbit_coupling_included": true, "bare_ionisation_energy_eV": 1.99, "bare_electron_affinity_eV": 1.33}, "film": {"formula": "Th", "space_group": "Fm-3m", "lattice_lengths_A": [5.022, 5.022, 5.022], "face": "(110)", "cells_in_the_ending": 1, "outer_planes_before_relaxing": "Th, Th at 1.8 Å", "note": "The lattice lengths are the unstrained crystal's, and the bare levels the strained film's.", "bare_work_function_eV": 3.17}, "fit": "4 cells of Th(110) on 1 of Sr₃GeO(100), with [1-10] along [001], in 71.8 Å² and 98 atoms; the film is strained by +0.4% and +0.2% in the plane and +0.6% along its normal", "values": {"electron_barrier_eV": 0.63, "hole_barrier_eV": 0.03, "work_of_separation_J_per_m2": 1.08, "shortest_distance_across_A": 3.21, "interface_dipole_eV": 1.21}, "standard_errors": {"electron_barrier_eV": 0.2, "hole_barrier_eV": 0.2, "interface_dipole_eV": 0.2}, "definitions": {"electron_barrier_eV": "The substrate's conduction edge less the Fermi level.", "hole_barrier_eV": "The Fermi level less the substrate's valence edge.", "work_of_separation_J_per_m2": "The energy to part the interface into two relaxed slabs, with the film still strained.", "shortest_distance_across_A": "The shortest distance between an atom of the substrate and one of the film.", "interface_dipole_eV": "How far joining raises the film's levels against the substrate's, from where a common vacuum level puts them.", "standard_errors": "Rough allowances for tied endings, a field in a slab, charge in r²SCAN's bands or a semimetal's gap on the k-mesh. They aren't statistical, and leave out the method's own error."}, "search": ["the learned potential PET-MAD, with D3's dispersion, relaxed 32 placings of 2 pairs of endings, and has a work of separation of 1.10 J/m² for this one", "Sr₃GeO ends, before relaxing and in one cell of its face, in Sr₂, Sr₂Ge₂O₂ at 1.6 Å"], "other_endings": ["in the same DFT with Sr₃GeO ending in Sr, Sr at 0.3 Å, Sr₂Ge₂O₂ at 2.0 Å (the cut goes through a plane of Sr₂, and leaves it partly filled, with Sr), which ranks 0.07 J/m² behind: electron barrier 0.24 eV, hole barrier 0.42 eV, dipole +1.64 eV and work of separation 1.07 J/m², with a bare ionisation energy of 1.95 eV for Sr₃GeO and Th–Ge nearest across (its joined cell's furthest atom, of Th, moved 0.87 Å; less sure, for a field in a slab)"], "bonding": "shortest distance across 3.21 Å (Th–Ge, the film's atom first); contacts within 1.17 times their covalent radii and 0.7 Å of both atoms' shortest: Th–Ge 2.8 per nm² at 3.21–3.46 Å, Th–Sr 15.3 per nm² at 3.62–4.06 Å", "structure": {"cell_A": [[7.128, 0.0, 0.0], [0.0, 10.069, 0.0], [0.0, 0.0, 50.4]], "symbols": "Sr Sr Ge Sr O O Sr Ge Sr Sr Sr Sr Ge Sr O O Sr Ge Sr Sr Sr Sr Ge Sr O O Sr Ge Sr Sr Sr Sr Ge Sr O O Sr Ge Sr Sr Sr Sr Ge Sr O O Sr Ge Sr Sr Sr Sr Ge Sr O O Sr Ge Sr Sr Sr Sr Ge Sr O O Sr Ge Sr Sr Th Th Th Th Th Th Th Th Th Th Th Th Th Th Th Th Th Th Th Th Th Th Th Th Th Th Th Th", "substrate_atoms": 70, "positions_from_the_learned_potential_A": [[1.28, 0.06, 7.1], [1.28, 4.98, 7.1], [0.22, 7.55, 8.52], [3.94, 2.52, 8.18], [3.37, 0.06, 8.4], [3.37, 4.97, 8.39], [3.49, 7.55, 8.43], [0.11, 2.52, 8.63], [5.58, 9.89, 9.85], [5.58, 5.21, 9.85], [2.05, 0.26, 10.46], [2.05, 4.78, 10.46], [3.64, 7.55, 11.81], [6.74, 2.52, 11.94], [7.12, 0.01, 11.95], [7.12, 5.02, 11.95], [0.34, 7.55, 11.93], [3.58, 2.52, 12.13], [5.17, 9.77, 13.55], [5.17, 5.33, 13.55], [1.61, 0.29, 13.89], [1.61, 4.74, 13.89], [7.1, 7.55, 15.38], [3.97, 2.52, 15.45], [3.56, 0.0, 15.5], [3.56, 5.03, 15.5], [3.16, 7.55, 15.54], [0.03, 2.52, 15.62], [5.52, 9.77, 17.11], [5.52, 5.33, 17.11], [1.95, 0.29, 17.45], [1.95, 4.74, 17.45], [3.59, 7.55, 18.94], [6.72, 2.52, 19.01], [0.0, 0.0, 19.06], [0.0, 5.03, 19.06], [0.41, 7.55, 19.1], [3.54, 2.52, 19.17], [5.17, 9.77, 20.66], [5.17, 5.33, 20.66], [1.61, 0.29, 21.01], [1.61, 4.74, 21.01], [7.1, 7.55, 22.5], [3.97, 2.52, 22.57], [3.56, 0.0, 22.61], [3.56, 5.03, 22.61], [3.16, 7.55, 22.66], [0.03, 2.52, 22.73], [5.52, 9.77, 24.22], [5.52, 5.33, 24.22], [1.95, 0.29, 24.56], [1.95, 4.74, 24.56], [3.54, 7.55, 25.95], [6.81, 2.52, 26.18], [0.0, 10.06, 26.18], [0.0, 5.04, 26.18], [0.39, 7.55, 26.21], [3.53, 2.52, 26.22], [5.03, 9.81, 27.58], [5.03, 5.29, 27.58], [1.44, 0.17, 28.37], [1.44, 4.87, 28.37], [7.03, 7.54, 29.61], [3.63, 2.51, 29.55], [3.62, 10.03, 29.47], [3.62, 5.06, 29.47], [3.18, 7.55, 29.76], [6.96, 2.52, 29.81], [5.51, 9.97, 31.07], [5.49, 5.13, 31.07], [0.34, 2.52, 43.3], [5.68, 10.06, 41.71], [3.89, 2.5, 39.99], [5.66, 10.05, 38.29], [4.06, 2.5, 36.68], [6.16, 0.02, 34.85], [4.43, 2.52, 33.46], [0.34, 7.55, 43.3], [5.68, 5.03, 41.71], [3.89, 7.54, 39.99], [5.66, 5.02, 38.29], [4.07, 7.54, 36.71], [6.16, 5.01, 34.87], [4.36, 7.55, 33.56], [3.9, 2.52, 43.3], [2.11, 10.06, 41.71], [0.32, 2.5, 39.99], [2.1, 10.05, 38.29], [0.55, 2.5, 36.5], [2.49, 0.02, 34.73], [0.77, 2.55, 32.79], [3.9, 7.55, 43.3], [2.11, 5.03, 41.71], [0.32, 7.54, 39.99], [2.1, 5.02, 38.29], [0.56, 7.55, 36.48], [2.51, 5.01, 34.77], [0.73, 7.52, 32.88]], "relaxed_positions_A": [[1.28, 0.06, 7.1], [1.28, 4.98, 7.1], [0.22, 7.55, 8.52], [3.94, 2.52, 8.18], [3.37, 0.06, 8.4], [3.37, 4.97, 8.39], [3.49, 7.55, 8.43], [0.11, 2.52, 8.63], [5.58, 9.89, 9.85], [5.58, 5.21, 9.85], [2.05, 0.26, 10.46], [2.05, 4.78, 10.46], [3.64, 7.55, 11.81], [6.74, 2.52, 11.94], [7.12, 0.01, 11.95], [7.12, 5.02, 11.95], [0.34, 7.55, 11.93], [3.58, 2.52, 12.13], [5.17, 9.77, 13.55], [5.17, 5.33, 13.55], [1.61, 0.29, 13.89], [1.61, 4.74, 13.89], [7.1, 7.55, 15.38], [3.97, 2.52, 15.45], [3.56, 0.0, 15.5], [3.56, 5.03, 15.5], [3.16, 7.55, 15.54], [0.03, 2.52, 15.62], [5.52, 9.77, 17.11], [5.52, 5.33, 17.11], [1.95, 0.29, 17.45], [1.95, 4.74, 17.45], [3.59, 7.55, 18.94], [6.72, 2.52, 19.01], [0.0, 0.0, 19.06], [0.0, 5.03, 19.06], [0.41, 7.55, 19.1], [3.54, 2.52, 19.17], [5.17, 9.77, 20.66], [5.17, 5.33, 20.66], [1.61, 0.29, 21.01], [1.61, 4.74, 21.01], [7.1, 7.55, 22.5], [3.97, 2.52, 22.57], [3.56, 0.0, 22.61], [3.56, 5.03, 22.61], [3.16, 7.55, 22.66], [0.03, 2.52, 22.73], [5.52, 9.77, 24.22], [5.52, 5.33, 24.22], [1.95, 0.29, 24.56], [1.95, 4.74, 24.56], [3.54, 7.55, 25.98], [6.82, 2.52, 26.19], [0.01, 10.06, 26.19], [0.01, 5.04, 26.19], [0.38, 7.55, 26.18], [3.55, 2.52, 26.24], [5.03, 9.82, 27.6], [5.03, 5.29, 27.6], [1.48, 0.15, 28.36], [1.48, 4.89, 28.36], [7.03, 7.55, 29.7], [3.6, 2.52, 29.58], [3.65, 10.04, 29.49], [3.65, 5.07, 29.49], [3.19, 7.55, 29.79], [6.99, 2.52, 29.89], [5.58, 10.0, 31.04], [5.58, 5.11, 31.04], [0.79, 2.54, 43.45], [6.13, 10.08, 41.86], [4.34, 2.52, 40.14], [6.11, 10.07, 38.44], [4.32, 2.52, 36.72], [6.16, 0.01, 34.85], [4.38, 2.52, 33.34], [0.79, 7.57, 43.45], [6.13, 5.04, 41.86], [4.34, 7.55, 40.14], [6.11, 5.04, 38.44], [4.33, 7.55, 36.72], [6.16, 5.03, 34.85], [4.32, 7.55, 33.4], [4.35, 2.54, 43.45], [2.56, 10.08, 41.86], [0.78, 2.52, 40.14], [2.55, 10.07, 38.44], [0.78, 2.52, 36.64], [2.54, 0.02, 34.76], [0.8, 2.52, 32.97], [4.35, 7.57, 43.45], [2.56, 5.04, 41.86], [0.78, 7.55, 40.14], [2.55, 5.04, 38.44], [0.8, 7.55, 36.65], [2.54, 5.02, 34.76], [0.77, 7.55, 33.06]], "largest_force_eV_per_A": 0.068}, "notes_on_the_results": {"warnings": ["The Fermi level has reached r²SCAN's own valence band, whose carriers hold it back, so the barriers are less sure. The edges are read just behind the relaxed atoms."]}, "run_times": ["structure search with the learned potential PET-MAD and D3 (98 atoms): 146 s on 16 vCPUs (AMD EPYC).", "r²SCAN+rVV10 potentials and edges of a bulk crystal in our DFT code (20 atoms): 9 s on 16 vCPUs (AMD EPYC).", "HSE06 band edges of a bulk crystal in our DFT code (20 atoms): 9 s on 60 vCPUs (AMD EPYC).", "r²SCAN+rVV10 relaxation of a slab in our DFT code, 4 runs (70 to 98 atoms): 57 to 1,217 s each on 16 vCPUs (AMD EPYC, Intel Xeon).", "r²SCAN+rVV10 single point of a slab in our DFT code (98 atoms): 339 s on 60 vCPUs (Intel Xeon).", "r²SCAN+rVV10 single point of a slab in our DFT code, 2 runs (70 atoms): 135 to 147 s each on 16 vCPUs (Intel Xeon).", "r²SCAN+rVV10 relaxation of a slab in our DFT code (28 atoms): 380 s on 16 vCPUs (Intel Xeon).", "r²SCAN+rVV10 single point of a slab in our DFT code (28 atoms): 185 s on 16 vCPUs (Intel Xeon).", "r²SCAN+rVV10 single point of a slab in our DFT code (98 atoms): 959 s on 60 vCPUs (Intel Xeon)."]}